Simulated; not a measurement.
{"formula": "Sc3Pd4Al4", "space_group": "Immm", "property": "plasma frequency and Fermi velocity", "method": {"name": "r²SCAN", "program": "The DFT code and BoltzTraP2 26.3.1", "known_error": "In our tests on 28 metals, its plasma frequencies missed the measured ones by 13% in the median and were mostly too high, most of all in the magnets Fe and FeSn, at 1.7 and 2.6 times the measured."}, "notes": ["BoltzTraP2 interpolated the bands from 1178 irreducible k-points. The sums over the Fermi surface are at 300 K, without spin–orbit coupling. The plasma frequency is Drude's, unscreened. All electrons are taken to have one mean free path λ, which isn't calculated. Correlations that make electrons heavier are left out."], "values": {"plasma_frequency_eV": 3.85, "rms_fermi_velocity_1e5_m_per_s": 3.69, "resistivity_times_mean_free_path_1e-16_ohm_m2": 14.0, "lowest_plasma_frequency_eV": 3.14, "highest_plasma_frequency_eV": 4.88, "resistivity_times_mean_free_path_along_best_axis_1e-16_ohm_m2": 8.85, "resistivity_times_mean_free_path_along_worst_axis_1e-16_ohm_m2": 20.6}, "structure": {"cell": {"a": 4.069, "b": 6.918, "c": 13.634}, "sites": [["Sc", "2a", 0, 0, 0], ["Sc", "4j", 0.5, 0, 0.3806], ["Pd", "4h", 0, 0.198, 0.5], ["Pd", "4i", 0, 0, 0.212], ["Al", "8l", 0, 0.2982, 0.3228]], "relaxed_in": "r²SCAN", "starting_structure": "a guess, made by putting other elements into a known structure and scaling its cell"}, "ground_state": {"method": "r²SCAN", "program": "dft", "energy_above_hull_meV_per_atom": 90, "magnetic_order": "none"}, "notes_on_the_results": {"notes": ["The plasma frequency is 4.88 eV along a, 3.30 along c and 3.14 along b, with a root mean square of 3.85. On their own k-mesh, these sums have 0.73 states per eV and atom at the Fermi level.", "The resistivity times λ is 8.85 × 10⁻¹⁶ Ω m² along a, 18.9 along c and 20.6 along b, with a harmonic mean of 14.0."]}, "run_times": {"this_property": ["r²SCAN single point with band energies, 7 runs (11 atoms, 240 k-points): from 7 s (bands at 77 k-points) to 24 s (bands at 1,178 k-points) on 16 vCPUs (AMD EPYC), summing to 1.8 min.", "BoltzTraP2, band interpolation and Boltzmann transport, 4 runs (11 atoms, 8 bands): from 3 s (77 irreducible k-points) to 11 s (1,178 irreducible k-points) on 4 vCPUs (AMD EPYC), summing to 24 s.", "Together these used 30 vCPU-minutes."]}}